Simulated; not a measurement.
{"formula": "Cs2HfCl8", "space_group": "C2/m", "property": "orbital make-up of the electronic states", "method": {"name": "r²SCAN+rVV10, with Löwdin's projections of the states", "program": "our DFT code", "known_error": "In our tests on 61 crystals, our DFT code and VASP agreed within 0.05 eV on a centre and 1 point on a share nine times in ten, but another choice of orbitals often changes a share by 10 to 60% of itself, and typically moves a centre by 0.1 eV, or by 0.3 for an early metal's d and 0.7 for a metal's p."}, "notes": ["Our DFT code projects the states on free atoms' orbitals, made orthogonal by Löwdin's method, and our own script averages over energy, so counts and shares are approximate.", "A shell's centre is the mean energy of the middle 80% of its filled states, over all its element's atoms, and its marks are the means around their 10% and 90% points. Its count includes its share of the bonds, so a formally empty shell has one too.", "Energies are from the valence-band top, and states are counted down to −17 eV. A shell may have gaps between its marks, so its centre is a mean and needn't be a level. Weight in a distant band can pull a mark far out, and the centre too.", "The shares of the highest filled and the lowest empty state are means over any states that are degenerate with them. Those within 0.3 eV can differ, since a flatter band nearby can outweigh that state.", "The rest of the states lies in shells that aren't named, such as most elements' outer s, or in no orbital, as between the atoms. Most metals' empty p shells aren't projected on, so their neighbours' counts and shares take in part of that weight.", "The empty d shell of Cs isn't projected on, so the other atoms' shares take in part of that weight.", "These states are calculated without spin–orbit coupling, which would split Cs 5p and Hf 5d.", "The remaining notes are on the crystal's structure and ground state.", "The gap of a halide in r²SCAN+rVV10 is typically 25 to 35% too narrow, by our tests."], "caution": "The crystal's structure or ground state is in some doubt; see the notes after the results.", "values": {"filled_shells": {"Cs 5p": {"electrons_per_atom": 6.0, "centre_eV": -6.05, "lower_mark_eV": -6.1, "upper_mark_eV": -5.8}, "Hf 5d": {"electrons_per_atom": 2.4, "centre_eV": null, "lower_mark_eV": null, "upper_mark_eV": -1.9}, "Cl 3p": {"electrons_per_atom": 5.4, "centre_eV": -1.5, "lower_mark_eV": -3.6, "upper_mark_eV": -0.3}}, "shares_within_0.3_eV_of_the_valence_band_top_percent": {"Cl 3p": 99, "the rest": 1}, "shares_within_0.3_eV_of_the_conduction_band_bottom_percent": {"Cl 3p": 87, "Hf 5d": 3, "the rest": 10}, "shares_of_the_highest_filled_state_percent": {"Cl 3p": 99, "the rest": 1}, "shares_of_the_lowest_empty_state_percent": {"Cl 3p": 83, "Hf 5d": 7, "the rest": 10}}, "structure": {"cell": {"a": 16.596, "b": 7.09, "c": 8.621, "beta": 135.08}, "sites": [["Cs", "4i", 0.2645, 0, 0.7895], ["Hf", "2a", 0, 0, 0], ["Cl", "4i", 0.1655, 0, 0.0446], ["Cl", "4i", 0.4135, 0, 0.3768], ["Cl", "8j", 0.0868, 0.243, 0.2792]], "relaxed_in": "r²SCAN+rVV10", "starting_structure": "a guess, made by putting other elements into a known structure and scaling its cell"}, "ground_state": {"method": "r²SCAN+rVV10", "program": "our DFT code", "energy_above_hull_meV_per_atom": 52, "magnetic_order": "none"}, "notes_on_the_results": {"notes": ["Part of Hf 5d lies far down, among the s bands, which pull its lower mark down to −13.6 eV, and can pull its centre too, which comes out at −3.49 eV, so neither is given as a value.", "The highest energy at which Cs 5p holds most of the states is −5.94 eV, and the next band begins 0.65 eV above that.", "The remaining notes are on the crystal's structure and ground state.", "The crystal's relaxation moved far from the starting structure."]}, "run_times": {"this_property": ["Our DFT code, r²SCAN+rVV10 single point with density of states (11 atoms, 100 k-points, 700-point k-mesh for the density of states): 68 s on 16 vCPUs (Intel Xeon)."]}}